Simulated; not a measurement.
{"material": "R-3c Ba₃W₂O₉(01-12) on Fm-3m CaS(100)", "family": "junctions of semiconductors and insulators", "design": {"substrate": "CaS", "film": "Ba3W2O9", "fit": 1}, "method": "One abrupt interface between two stoichiometric slabs in vacuum, at 0 K, with the film strained to the substrate. Indices are on the axes of each space group's standard setting. Each crystal was relaxed beforehand in r²SCAN+rVV10 in VASP. The learned potential PET-MAD ranked its faces and endings, and with D3 chose the arrangement, and but for magnetic metals and some other magnets set the film's thinning and inner displacements and each slab's far face, which DFT holds as they are. r²SCAN+rVV10 in our DFT code (PAW, 480 eV, dipole correction) relaxed up to 6 Å on each side of the interface, and the same atoms of each slab alone, for up to three pairs of endings. The values are those of the pair with the highest work of separation less the cost of its two cuts, which is the potential's less what the bare slabs gain in DFT. Band edges are those of the unstrained bulk crystals in HSE06, plus any spin–orbit shift from r²SCAN in VASP, lined up by the atoms' potentials in each slab's middle, and followed to the interface along any field there.", "check_against_measurements": {"summary": "The valence offsets were compared with published measurements on 103 pairs, whatever face was measured, and the conduction offsets on 40, many of them derived from measured gaps. They were 0.91 and 0.93 eV off (root mean square). Half of the valence offsets were within 0.38 eV, but 19 missed by over 1 eV, and the worst by 3.9 eV. Sorted afterwards, those with a face that is said to be made neutral by a partly filled plane, or with a warning of a field, did no better than predicting no change, and those with a gap of over 6 eV were about 1.2 eV off. The work and the dipole are unchecked. About a fifth of the library was added after this comparison: most of its magnets, ordered alloys and semimetals, every crystal of over 24 atoms, and those with Pr, Nd or a noble gas.", "properties": {"valence offset": {"bar": "missed, with a mean error in a change of 0.92 eV, against a bar of 0.35 and 1.76 for predicting no change", "least_change_taken_as_resolved": "0.95 eV"}, "conduction offset": {"bar": "missed, with a mean error in a change of 0.70 eV, against a bar of 0.35 and 1.42 for predicting no change", "least_change_taken_as_resolved": "0.95 eV"}}}, "known_limit": "Our DFT code often warns that a k-mesh, which is shifted off Γ, lacks the crystal's symmetry. For 107 bulk crystals with that warning, the HSE06 gaps were within 0.1 eV of VASP's. Its effect on the slabs is untested.", "warnings": ["Only those faces of Ba₃W₂O₉ that have small cells were tried, so it may have one of lower energy.", "Nothing tests how far the two crystals would react in time, or whether this interface could be grown. Other faces, endings or oxygen contents can give very different values."], "caution": "Some of these results are doubtful; see the notes after them.", "substrate": {"formula": "CaS", "space_group": "Fm-3m", "lattice_lengths_A": [5.684, 5.684, 5.684], "face": "(100)", "cells_in_the_ending": 1, "outer_planes_before_relaxing": "CaS, CaS at 2.8 Å", "on_the_relaxed_bare_face": "each element's outermost atom lies at a depth of 0.0 Å for S and 0.1 Å for Ca", "hse06_gap_eV": 3.4, "r2scan_rvv10_gap_without_spin_orbit_coupling_eV": 2.75, "spin_orbit_coupling_included": false, "bare_ionisation_energy_eV": 5.33, "bare_electron_affinity_eV": 1.94}, "film": {"formula": "Ba3W2O9", "space_group": "R-3c", "lattice_lengths_A": [10.1, 10.1, 13.839], "face": "(01-12)", "cells_in_the_ending": 1, "outer_planes_before_relaxing": "O₂, Ba₂O₂ at 0.9 Å, W₂O₂ at 1.6 Å, O₂ at 1.8 Å (the cut goes through a plane of O₄, and leaves it partly filled, with O₂)", "on_the_relaxed_bare_face": "each element's outermost atom lies at a depth of 0.0 Å for O, 1.0 Å for Ba and 1.4 Å for W", "note": "The lattice lengths are the unstrained crystal's, and the bare levels the strained film's.", "hse06_gap_eV": 4.92, "r2scan_rvv10_gap_without_spin_orbit_coupling_eV": 3.89, "spin_orbit_coupling_included": true, "bare_ionisation_energy_eV": 7.19, "bare_electron_affinity_eV": 2.27}, "fit": "2 cells of Ba₃W₂O₉(01-12) on 9 of CaS(100), with [20-2-1] along [011], in 145.4 Å² and 350 atoms; the film is strained by +1.3% and −4.5% in the plane and +2.5% along its normal", "values": {"valence_offset_eV": -2.17, "conduction_offset_eV": -0.64, "work_of_separation_J_per_m2": 0.56, "shortest_distance_across_A": 2.28, "interface_dipole_eV": -0.31, "alignment": "staggered (type II), with the lower conduction edge in Ba₃W₂O₉ and the higher valence edge in CaS"}, "standard_errors": {}, "definitions": {"valence_offset_eV": "The film's valence edge less the substrate's.", "conduction_offset_eV": "The film's conduction edge less the substrate's.", "work_of_separation_J_per_m2": "The energy to part the interface into two relaxed slabs, with the film still strained.", "shortest_distance_across_A": "The shortest distance between an atom of the substrate and one of the film.", "interface_dipole_eV": "How far joining raises the film's levels against the substrate's, from where a common vacuum level puts them."}, "search": ["the learned potential PET-MAD, with D3's dispersion, relaxed 32 placings, and has a work of separation of 0.65 J/m² for this one", "CaS ends, before relaxing and in one cell of its face, in CaS, CaS at 2.8 Å", "Ba₃W₂O₉ ends, before relaxing and in one cell of its face, in O₂, Ba₂O₂ at 0.9 Å, W₂O₂ at 1.6 Å, O₂ at 1.8 Å (the cut goes through a plane of O₄, and leaves it partly filled, with O₂)"], "other_endings": [], "bonding": "shortest distance across 2.28 Å (O–Ca, the film's atom first); contacts within 1.17 times their covalent radii and 0.7 Å of both atoms' shortest: O–Ca 3.4 per nm² at 2.28–2.60 Å, Ba–S 2.8 per nm² at 3.23–3.34 Å, Ba–Ca 0.7 per nm² at 3.90 Å", "structure": {"cell_A": [[-12.058, 0.0, 0.0], [-4.019, -12.058, 0.0], [0.0, 0.0, 56.0]], "symbols": "Ca S Ca S Ca S Ca S Ca S Ca S Ca S Ca S Ca S Ca S Ca S Ca S Ca S Ca S Ca S Ca S Ca S Ca S Ca S Ca S Ca S Ca S Ca S Ca S Ca S Ca S Ca S Ca S Ca S Ca S Ca S Ca S Ca S Ca S Ca S Ca S Ca S Ca S Ca S Ca S Ca S Ca S Ca S Ca S Ca S Ca S Ca S Ca S Ca S Ca S Ca S Ca S Ca S Ca S Ca S Ca S Ca S Ca S Ca S Ca S Ca S Ca S Ca S O O Ba Ba O O W W O O O O Ba Ba O O O O O O W W O O Ba Ba O O O O Ba Ba O O W W O O O O Ba Ba O O O O O O W W O O Ba Ba O O O O Ba Ba O O W W O O O O Ba Ba O O O O O O W W O O Ba Ba O O O O Ba Ba O O W W O O O O Ba Ba O O O O O O W W O O Ba Ba O O O O Ba Ba O O W W O O O O Ba Ba O O O O O O W W O O Ba Ba O O O O Ba Ba O O W W O O O O Ba Ba O O O O O O W W O O Ba Ba O O O O Ba Ba O O W W O O O O Ba Ba O O O O O O W W O O Ba Ba O O O O Ba Ba O O W W O O O O Ba Ba O O O O O O W W O O Ba Ba O O", "substrate_atoms": 126, "positions_from_the_learned_potential_A": [[-12.05, -8.04, 7.4], [-10.05, -6.03, 7.32], [-10.05, -6.03, 10.16], [-12.06, -8.04, 10.19], [-12.06, -8.04, 13.02], [-10.05, -6.03, 13.02], [-10.05, -6.03, 15.86], [-12.06, -8.04, 15.86], [-12.06, -8.04, 18.7], [-10.05, -6.03, 18.7], [-10.05, -6.01, 21.59], [-12.05, -8.04, 21.56], [-11.92, -8.07, 24.46], [-10.0, -6.02, 24.35], [-12.05, -4.02, 7.4], [-10.05, -2.01, 7.32], [-10.05, -2.01, 10.16], [-12.06, -4.02, 10.19], [-12.06, -4.02, 13.02], [-10.05, -2.01, 13.02], [-10.05, -2.01, 15.86], [-12.06, -4.02, 15.86], [-12.06, -4.02, 18.7], [-10.05, -2.01, 18.7], [-10.06, -2.0, 21.58], [-12.05, -4.03, 21.58], [-11.97, -3.99, 24.69], [-10.07, -1.82, 24.39], [-8.04, -8.04, 7.4], [-6.03, -6.03, 7.32], [-6.03, -6.03, 10.16], [-8.04, -8.04, 10.19], [-8.04, -8.04, 13.02], [-6.03, -6.03, 13.02], [-6.03, -6.03, 15.86], [-8.04, -8.04, 15.86], [-8.04, -8.04, 18.7], [-6.03, -6.03, 18.7], [-6.04, -6.03, 21.62], [-8.03, -8.01, 21.52], [-8.05, -8.09, 24.42], [-6.06, -6.04, 24.55], [-8.04, -4.02, 7.4], [-6.03, -2.01, 7.32], [-6.03, -2.01, 10.16], [-8.04, -4.02, 10.19], [-8.04, -4.02, 13.02], [-6.03, -2.01, 13.02], [-6.03, -2.01, 15.86], [-8.04, -4.02, 15.86], [-8.04, -4.02, 18.7], [-6.03, -2.01, 18.7], [-6.03, -2.0, 21.6], [-8.03, -3.99, 21.54], [-8.12, -3.91, 24.37], [-6.03, -1.92, 24.53], [-8.04, -0.0, 7.4], [-10.05, -10.05, 7.32], [-10.05, -10.05, 10.16], [-8.04, -0.0, 10.19], [-12.06, -12.06, 13.02], [-10.05, -10.05, 13.02], [-10.05, -10.05, 15.86], [-12.06, -12.06, 15.86], [-8.04, -0.0, 18.7], [-10.05, -10.05, 18.7], [-10.03, -10.03, 21.52], [-12.05, -12.04, 21.5], [-12.04, -11.87, 24.31], [-9.94, -10.06, 24.23], [-4.02, -8.04, 7.4], [-14.06, -6.03, 7.32], [-14.07, -6.03, 10.16], [-4.02, -8.04, 10.19], [-4.02, -8.04, 13.02], [-14.07, -6.03, 13.02], [-2.01, -6.03, 15.86], [-4.02, -8.04, 15.86], [-4.02, -8.04, 18.7], [-14.07, -6.03, 18.7], [-14.03, -6.04, 21.65], [-4.02, -8.02, 21.52], [-4.11, -8.19, 24.35], [-14.01, -6.13, 24.56], [-4.02, -4.02, 7.4], [-2.01, -2.01, 7.32], [-2.01, -2.01, 10.16], [-4.02, -4.02, 10.19], [-4.02, -4.02, 13.02], [-2.01, -2.01, 13.02], [-2.01, -2.01, 15.86], [-4.02, -4.02, 15.86], [-4.02, -4.02, 18.7], [-2.01, -2.01, 18.7], [-2.0, -2.06, 21.55], [-4.03, -4.04, 21.56], [-3.96, -4.02, 24.42], [-1.98, -2.03, 24.31], [-4.02, -0.0, 7.4], [-6.03, -10.05, 7.32], [-6.03, -10.05, 10.16], [-4.02, -0.0, 10.19], [-8.04, -12.06, 13.02], [-6.03, -10.05, 13.02], [-6.03, -10.05, 15.86], [-8.04, -12.06, 15.86], [-4.02, -0.0, 18.7], [-6.03, -10.05, 18.7], [-6.05, -10.04, 21.49], [-4.02, -0.03, 21.47], [-3.98, -0.02, 24.25], [-6.08, -10.12, 24.19], [-12.05, -0.0, 7.4], [-14.06, -10.05, 7.32], [-14.07, -10.05, 10.16], [-12.06, -0.0, 10.19], [-4.02, -12.06, 13.02], [-14.07, -10.05, 13.02], [-14.07, -10.05, 15.86], [-4.02, -12.06, 15.86], [-12.06, -0.0, 18.7], [-14.07, -10.05, 18.7], [-14.07, -10.03, 21.55], [-4.03, -12.05, 21.44], [-0.09, -0.01, 24.14], [-14.14, -10.06, 24.33], [-11.1, -3.37, 48.64], [-11.48, -8.17, 48.68], [-12.29, -5.71, 47.66], [-8.9, -7.65, 47.64], [-4.24, -8.89, 47.9], [-12.95, -10.65, 47.82], [-9.87, -3.29, 47.32], [-11.95, -9.26, 47.34], [-9.65, -5.11, 47.04], [-10.35, -10.16, 47.11], [-10.34, -1.39, 46.85], [-13.5, -8.1, 46.81], [-3.75, -6.63, 46.22], [-14.96, -10.5, 45.9], [-11.57, -3.44, 45.95], [-11.1, -7.73, 46.03], [-12.37, -9.8, 45.3], [-5.13, -9.06, 45.34], [-13.03, -6.06, 45.12], [-8.31, -7.01, 45.06], [-12.78, -7.85, 44.85], [-6.75, -7.92, 44.84], [-14.4, -8.37, 44.23], [-9.66, -0.55, 44.32], [-10.36, -5.41, 44.19], [-9.77, -9.54, 44.31], [-11.76, -7.91, 43.37], [-7.0, -8.85, 43.31], [-11.08, -11.72, 43.1], [-3.74, -10.8, 43.1], [-4.44, -8.22, 42.24], [-13.12, -10.14, 42.21], [-12.47, -5.23, 42.24], [-9.1, -7.09, 42.21], [-2.03, -5.76, 41.61], [-8.05, -5.76, 41.6], [-13.83, -7.54, 41.34], [-10.48, -0.56, 41.35], [-10.52, -9.81, 41.21], [-9.72, -4.64, 41.19], [-7.91, -9.1, 40.48], [-11.17, -7.01, 40.37], [-11.75, -11.91, 40.42], [-15.37, -10.22, 40.43], [-8.56, -6.29, 39.64], [-13.38, -5.44, 39.66], [-5.25, -8.57, 39.51], [-12.61, -9.5, 39.5], [-9.02, -4.31, 39.24], [-11.03, -10.34, 39.25], [-10.63, -4.84, 38.61], [-9.98, -9.01, 38.64], [-14.65, -7.88, 38.61], [-14.0, -11.99, 38.64], [-3.98, -10.41, 37.76], [-11.32, -11.33, 37.75], [-7.37, -8.23, 37.54], [-12.09, -7.32, 37.54], [-12.79, -4.74, 36.67], [-9.41, -6.66, 36.65], [-4.74, -7.78, 36.68], [-13.43, -9.64, 36.65], [-6.36, -8.31, 36.05], [-12.38, -8.31, 36.04], [-10.12, -4.05, 35.78], [-10.79, -9.14, 35.79], [-10.83, -0.3, 35.65], [-14.05, -7.18, 35.63], [-12.24, -11.64, 34.91], [-3.44, -9.55, 34.81], [-8.05, -8.43, 34.86], [-11.66, -6.74, 34.87], [-12.89, -8.84, 34.08], [-5.66, -7.99, 34.1], [-13.59, -5.09, 33.95], [-8.91, -6.02, 33.94], [-13.35, -6.86, 33.68], [-7.32, -6.86, 33.69], [-2.9, -7.39, 33.05], [-14.31, -11.56, 33.08], [-10.94, -4.4, 33.05], [-10.29, -8.5, 33.07], [-12.31, -6.94, 32.2], [-7.61, -7.85, 32.19], [-11.67, -10.68, 31.88], [-4.34, -9.81, 31.92], [-9.04, -1.16, 31.11], [-13.67, -9.12, 30.98], [-9.06, -10.24, 31.0], [-9.74, -6.05, 30.95], [-10.67, -10.82, 30.39], [-8.64, -4.7, 30.39], [-2.27, -6.56, 30.15], [-15.15, -11.65, 30.12], [-11.09, -8.85, 29.8], [-10.35, -3.69, 29.76], [-8.47, -8.1, 29.4], [-11.65, -6.1, 29.14], [-12.34, -11.01, 29.25], [-3.8, -9.16, 29.32], [-9.06, -5.32, 28.41], [-9.93, -10.62, 28.43], [-9.85, -1.66, 28.1], [-13.12, -8.66, 28.03], [-9.63, -3.46, 27.86], [-11.49, -9.52, 27.86], [-11.15, -3.95, 27.06], [-10.6, -8.18, 27.11], [-3.01, -6.77, 27.58], [-14.55, -10.97, 27.52], [-4.3, -8.94, 26.61], [-11.96, -10.74, 26.58], [-7.08, -9.4, 48.64], [-3.44, -2.14, 48.68], [-8.27, -11.74, 47.66], [-0.86, -1.62, 47.64], [-8.26, -2.86, 47.9], [-4.91, -4.62, 47.82], [-5.85, -9.31, 47.32], [-3.91, -3.23, 47.34], [-5.63, -11.14, 47.04], [-2.31, -4.13, 47.11], [-6.32, -7.41, 46.85], [-5.46, -2.07, 46.81], [-7.77, -0.6, 46.22], [-6.92, -4.47, 45.9], [-7.55, -9.46, 45.95], [-3.07, -1.7, 46.03], [-4.33, -3.77, 45.3], [-9.15, -3.03, 45.34], [-4.99, -0.03, 45.12], [-12.33, -0.99, 45.06], [-4.74, -1.82, 44.85], [-10.77, -1.9, 44.84], [-6.37, -2.34, 44.23], [-5.64, -6.58, 44.32], [-6.34, -11.44, 44.19], [-1.73, -3.51, 44.31], [-3.72, -1.88, 43.37], [-11.02, -2.82, 43.31], [-3.04, -5.69, 43.1], [-7.76, -4.77, 43.1], [-8.46, -2.19, 42.24], [-5.08, -4.11, 42.21], [-8.45, -11.26, 42.24], [-1.06, -1.06, 42.21], [-10.06, -11.79, 41.61], [-4.03, -11.79, 41.6], [-5.79, -1.51, 41.34], [-6.46, -6.59, 41.35], [-2.48, -3.78, 41.21], [-5.7, -10.66, 41.19], [-11.93, -3.07, 40.48], [-3.13, -0.98, 40.37], [-3.72, -5.88, 40.42], [-7.33, -4.19, 40.43], [-0.52, -0.26, 39.64], [-9.37, -11.47, 39.66], [-9.26, -2.54, 39.51], [-4.58, -3.48, 39.5], [-5.0, -10.34, 39.24], [-2.99, -4.31, 39.25], [-6.61, -10.87, 38.61], [-1.94, -2.98, 38.64], [-6.61, -1.85, 38.61], [-5.96, -5.96, 38.64], [-8.0, -4.38, 37.76], [-3.28, -5.3, 37.75], [-11.39, -2.21, 37.54], [-4.05, -1.29, 37.54], [-8.77, -10.77, 36.67], [-1.37, -0.63, 36.65], [-8.76, -1.75, 36.68], [-5.39, -3.61, 36.65], [-10.37, -2.28, 36.05], [-4.34, -2.28, 36.04], [-6.1, -10.08, 35.78], [-2.75, -3.11, 35.79], [-6.81, -6.33, 35.65], [-6.01, -1.16, 35.63], [-4.2, -5.62, 34.91], [-7.46, -3.52, 34.81], [-12.06, -2.4, 34.86], [-3.62, -0.71, 34.87], [-4.85, -2.81, 34.08], [-9.68, -1.96, 34.1], [-9.58, -11.11, 33.95], [-4.89, -12.05, 33.94], [-5.31, -0.83, 33.68], [-11.34, -0.83, 33.69], [-6.92, -1.36, 33.05], [-6.27, -5.53, 33.08], [-6.92, -10.43, 33.05], [-2.25, -2.48, 33.07], [-4.27, -0.88, 32.21], [-11.62, -1.82, 32.18], [-3.59, -4.77, 31.95], [-8.48, -3.73, 31.9], [-5.01, -7.2, 31.13], [-5.61, -3.11, 31.07], [-12.99, -4.27, 31.11], [-5.71, -12.04, 30.88], [-2.55, -4.79, 30.49], [-4.61, -10.67, 30.37], [-6.38, -0.54, 30.23], [-7.07, -5.59, 30.26], [-2.97, -2.81, 30.12], [-6.25, -9.56, 29.9], [-12.45, -2.07, 29.5], [-7.64, -11.94, 29.12], [-4.21, -4.86, 29.3], [-7.89, -3.19, 29.29], [-5.09, -11.09, 28.29], [-1.82, -4.42, 28.53], [-5.66, -7.41, 28.41], [-5.0, -2.4, 28.4], [-5.51, -9.19, 27.95], [-3.39, -3.24, 28.12], [-7.15, -9.43, 27.31], [-2.42, -1.83, 27.64], [-7.13, -1.07, 27.65], [-6.39, -4.99, 27.66], [-8.3, -3.44, 26.62], [-3.87, -4.23, 26.67]], "relaxed_positions_A": [[-12.05, -8.04, 7.4], [-10.05, -6.03, 7.32], [-10.05, -6.03, 10.16], [-12.06, -8.04, 10.19], [-12.06, -8.04, 13.02], [-10.05, -6.03, 13.02], [-10.05, -6.03, 15.86], [-12.06, -8.04, 15.86], [-12.06, -8.04, 18.7], [-10.05, -6.03, 18.7], [-10.05, -6.01, 21.58], [-12.06, -8.03, 21.57], [-11.93, -8.05, 24.4], [-10.0, -6.01, 24.4], [-12.05, -4.02, 7.4], [-10.05, -2.01, 7.32], [-10.05, -2.01, 10.16], [-12.06, -4.02, 10.19], [-12.06, -4.02, 13.02], [-10.05, -2.01, 13.02], [-10.05, -2.01, 15.86], [-12.06, -4.02, 15.86], [-12.06, -4.02, 18.7], [-10.05, -2.01, 18.7], [-10.06, -2.0, 21.56], [-12.05, -4.02, 21.61], [-11.98, -3.98, 24.64], [-10.06, -1.82, 24.41], [-8.04, -8.04, 7.4], [-6.03, -6.03, 7.32], [-6.03, -6.03, 10.16], [-8.04, -8.04, 10.19], [-8.04, -8.04, 13.02], [-6.03, -6.03, 13.02], [-6.03, -6.03, 15.86], [-8.04, -8.04, 15.86], [-8.04, -8.04, 18.7], [-6.03, -6.03, 18.7], [-6.04, -6.02, 21.58], [-8.03, -8.01, 21.53], [-8.05, -8.09, 24.37], [-6.05, -6.04, 24.58], [-8.04, -4.02, 7.4], [-6.03, -2.01, 7.32], [-6.03, -2.01, 10.16], [-8.04, -4.02, 10.19], [-8.04, -4.02, 13.02], [-6.03, -2.01, 13.02], [-6.03, -2.01, 15.86], [-8.04, -4.02, 15.86], [-8.04, -4.02, 18.7], [-6.03, -2.01, 18.7], [-6.03, -2.0, 21.57], [-8.03, -3.99, 21.56], [-8.13, -3.9, 24.37], [-6.04, -1.92, 24.57], [-8.04, -0.0, 7.4], [-10.05, -10.05, 7.32], [-10.05, -10.05, 10.16], [-8.04, -0.0, 10.19], [-12.06, -12.06, 13.02], [-10.05, -10.05, 13.02], [-10.05, -10.05, 15.86], [-12.06, -12.06, 15.86], [-8.04, 0.0, 18.7], [-10.05, -10.05, 18.7], [-10.03, -10.03, 21.5], [-12.05, -12.04, 21.51], [-12.05, -11.87, 24.27], [-9.96, -10.05, 24.25], [-4.02, -8.04, 7.4], [-14.06, -6.03, 7.32], [-14.07, -6.03, 10.16], [-4.02, -8.04, 10.19], [-4.02, -8.04, 13.02], [-14.07, -6.03, 13.02], [-2.01, -6.03, 15.86], [-4.02, -8.04, 15.86], [-4.02, -8.04, 18.7], [-14.07, -6.03, 18.7], [-14.04, -6.03, 21.62], [-4.03, -8.02, 21.54], [-4.12, -8.19, 24.33], [-14.03, -6.14, 24.59], [-4.02, -4.02, 7.4], [-2.01, -2.01, 7.32], [-2.01, -2.01, 10.16], [-4.02, -4.02, 10.19], [-4.02, -4.02, 13.02], [-2.01, -2.01, 13.02], [-2.01, -2.01, 15.86], [-4.02, -4.02, 15.86], [-4.02, -4.02, 18.7], [-2.01, -2.01, 18.7], [-2.0, -2.06, 21.53], [-4.03, -4.04, 21.58], [-3.96, -4.02, 24.4], [-1.99, -2.02, 24.34], [-4.02, -0.0, 7.4], [-6.03, -10.05, 7.32], [-6.03, -10.05, 10.16], [-4.02, -0.0, 10.19], [-8.04, -12.06, 13.02], [-6.03, -10.05, 13.02], [-6.03, -10.05, 15.86], [-8.04, -12.06, 15.86], [-4.02, 0.0, 18.7], [-6.03, -10.05, 18.7], [-6.05, -10.04, 21.48], [-4.02, -0.03, 21.48], [-3.99, -0.01, 24.22], [-6.08, -10.12, 24.21], [-12.05, -0.0, 7.4], [-14.06, -10.05, 7.32], [-14.07, -10.05, 10.16], [-12.06, -0.0, 10.19], [-4.02, -12.06, 13.02], [-14.07, -10.05, 13.02], [-14.07, -10.05, 15.86], [-4.02, -12.06, 15.86], [-12.06, 0.0, 18.7], [-14.07, -10.05, 18.7], [-14.07, -10.02, 21.52], [-4.02, -12.05, 21.44], [-0.09, -0.02, 24.11], [-14.13, -10.05, 24.35], [-11.11, -3.39, 48.62], [-11.49, -8.18, 48.67], [-12.3, -5.72, 47.64], [-8.91, -7.66, 47.62], [-4.25, -8.9, 47.88], [-12.97, -10.67, 47.81], [-9.89, -3.3, 47.31], [-11.96, -9.28, 47.32], [-9.67, -5.12, 47.03], [-10.36, -10.18, 47.09], [-10.35, -1.4, 46.83], [-13.52, -8.11, 46.8], [-3.77, -6.65, 46.2], [-14.97, -10.52, 45.89], [-11.59, -3.45, 45.94], [-11.12, -7.75, 46.01], [-12.38, -9.81, 45.28], [-5.14, -9.07, 45.32], [-13.04, -6.08, 45.1], [-8.32, -7.03, 45.05], [-12.79, -7.87, 44.83], [-6.76, -7.94, 44.83], [-14.42, -8.39, 44.21], [-9.68, -0.57, 44.3], [-10.37, -5.42, 44.18], [-9.78, -9.56, 44.3], [-11.77, -7.92, 43.35], [-7.01, -8.87, 43.3], [-11.09, -11.73, 43.08], [-3.75, -10.81, 43.08], [-4.45, -8.23, 42.22], [-13.13, -10.16, 42.2], [-12.48, -5.25, 42.22], [-9.11, -7.11, 42.2], [-2.04, -5.78, 41.6], [-8.06, -5.77, 41.59], [-13.85, -7.55, 41.32], [-10.49, -0.58, 41.34], [-10.53, -9.83, 41.19], [-9.73, -4.65, 41.18], [-7.92, -9.11, 40.46], [-11.18, -7.02, 40.36], [-11.77, -11.92, 40.41], [-15.38, -10.24, 40.41], [-8.57, -6.3, 39.63], [-13.4, -5.45, 39.65], [-5.26, -8.58, 39.5], [-12.63, -9.52, 39.48], [-9.03, -4.33, 39.23], [-11.04, -10.36, 39.24], [-10.64, -4.86, 38.6], [-9.99, -9.03, 38.62], [-14.66, -7.9, 38.6], [-14.01, -12.0, 38.62], [-3.99, -10.43, 37.74], [-11.33, -11.34, 37.74], [-7.39, -8.25, 37.52], [-12.1, -7.33, 37.52], [-12.8, -4.75, 36.66], [-9.42, -6.68, 36.63], [-4.75, -7.8, 36.66], [-13.44, -9.65, 36.64], [-6.37, -8.32, 36.04], [-12.39, -8.32, 36.03], [-10.14, -4.07, 35.76], [-10.81, -9.16, 35.77], [-10.84, -0.32, 35.63], [-14.06, -7.2, 35.61], [-12.25, -11.66, 34.9], [-3.45, -9.57, 34.8], [-8.06, -8.44, 34.85], [-11.67, -6.76, 34.85], [-12.9, -8.85, 34.07], [-5.67, -8.0, 34.09], [-13.61, -5.1, 33.94], [-8.92, -6.04, 33.92], [-13.36, -6.88, 33.67], [-7.33, -6.88, 33.68], [-2.92, -7.4, 33.04], [-14.32, -11.57, 33.06], [-10.95, -4.42, 33.04], [-10.31, -8.52, 33.06], [-12.32, -6.95, 32.19], [-7.63, -7.87, 32.19], [-11.68, -10.72, 31.93], [-4.35, -9.84, 31.96], [-9.06, -1.2, 31.05], [-13.67, -9.14, 30.95], [-9.06, -10.26, 31.04], [-9.76, -6.07, 30.95], [-10.68, -10.85, 30.43], [-8.64, -4.73, 30.41], [-2.27, -6.58, 30.16], [-15.16, -11.67, 30.13], [-11.09, -8.88, 29.87], [-10.34, -3.68, 29.8], [-8.48, -8.14, 29.4], [-11.66, -6.11, 29.1], [-12.33, -11.03, 29.29], [-3.81, -9.18, 29.35], [-9.09, -5.32, 28.43], [-9.93, -10.63, 28.47], [-9.82, -1.66, 28.15], [-13.12, -8.68, 28.11], [-9.64, -3.47, 27.88], [-11.49, -9.54, 27.9], [-11.16, -3.91, 27.09], [-10.6, -8.18, 27.19], [-3.02, -6.81, 27.57], [-14.55, -11.0, 27.49], [-4.33, -8.97, 26.62], [-11.95, -10.74, 26.61], [-7.1, -9.42, 48.62], [-3.45, -2.15, 48.67], [-8.28, -11.75, 47.64], [-0.87, -1.63, 47.62], [-8.27, -2.88, 47.88], [-4.93, -4.64, 47.81], [-5.87, -9.33, 47.31], [-3.93, -3.25, 47.32], [-5.65, -11.15, 47.03], [-2.32, -4.15, 47.09], [-6.33, -7.43, 46.83], [-5.48, -2.09, 46.8], [-7.79, -0.62, 46.2], [-6.94, -4.49, 45.89], [-7.57, -9.48, 45.94], [-3.08, -1.72, 46.01], [-4.34, -3.78, 45.28], [-9.16, -3.04, 45.32], [-5.0, -0.05, 45.1], [-12.34, -1.0, 45.05], [-4.75, -1.84, 44.83], [-10.78, -1.91, 44.83], [-6.38, -2.36, 44.21], [-5.66, -6.59, 44.3], [-6.35, -11.45, 44.18], [-1.74, -3.53, 44.3], [-3.73, -1.9, 43.35], [-11.03, -2.84, 43.3], [-3.06, -5.7, 43.08], [-7.77, -4.79, 43.08], [-8.47, -2.2, 42.22], [-5.09, -4.13, 42.2], [-8.46, -11.28, 42.22], [-1.07, -1.08, 42.2], [-10.08, -11.81, 41.6], [-4.04, -11.8, 41.59], [-5.81, -1.52, 41.32], [-6.48, -6.61, 41.34], [-2.49, -3.8, 41.19], [-5.71, -10.68, 41.18], [-11.94, -3.08, 40.46], [-3.14, -0.99, 40.36], [-3.73, -5.89, 40.41], [-7.34, -4.21, 40.41], [-0.53, -0.28, 39.63], [-9.38, -11.48, 39.65], [-9.28, -2.55, 39.5], [-4.59, -3.49, 39.48], [-5.01, -10.36, 39.23], [-3.0, -4.33, 39.24], [-6.63, -10.89, 38.6], [-1.95, -3.0, 38.62], [-6.62, -1.87, 38.6], [-5.98, -5.97, 38.62], [-8.01, -4.4, 37.74], [-3.3, -5.31, 37.74], [-11.41, -2.22, 37.52], [-4.06, -1.3, 37.52], [-8.78, -10.78, 36.66], [-1.38, -0.65, 36.63], [-8.77, -1.77, 36.66], [-5.4, -3.63, 36.64], [-10.39, -2.3, 36.04], [-4.35, -2.29, 36.03], [-6.12, -10.1, 35.76], [-2.77, -3.13, 35.77], [-6.82, -6.35, 35.63], [-6.02, -1.17, 35.61], [-4.22, -5.63, 34.9], [-7.47, -3.54, 34.8], [-12.08, -2.41, 34.85], [-3.63, -0.73, 34.85], [-4.86, -2.82, 34.07], [-9.69, -1.97, 34.09], [-9.59, -11.13, 33.94], [-4.9, -12.07, 33.92], [-5.32, -0.85, 33.67], [-11.35, -0.85, 33.68], [-6.94, -1.38, 33.04], [-6.28, -5.54, 33.06], [-6.93, -10.45, 33.04], [-2.27, -2.49, 33.06], [-4.28, -0.89, 32.2], [-11.64, -1.84, 32.18], [-3.6, -4.8, 31.98], [-8.48, -3.77, 31.93], [-5.01, -7.23, 31.11], [-5.62, -3.14, 31.05], [-13.0, -4.29, 31.13], [-5.72, -12.06, 30.9], [-2.56, -4.81, 30.51], [-4.62, -10.7, 30.4], [-6.38, -0.57, 30.25], [-7.09, -5.63, 30.27], [-2.97, -2.84, 30.16], [-6.26, -9.59, 29.95], [-12.46, -2.09, 29.48], [-7.66, -11.96, 29.13], [-4.21, -4.89, 29.31], [-7.88, -3.22, 29.33], [-5.1, -11.11, 28.33], [-1.83, -4.43, 28.55], [-5.68, -7.46, 28.44], [-5.0, -2.43, 28.44], [-5.53, -9.24, 27.96], [-3.39, -3.27, 28.12], [-7.16, -9.48, 27.33], [-2.43, -1.85, 27.66], [-7.11, -1.1, 27.62], [-6.41, -5.04, 27.63], [-8.31, -3.45, 26.65], [-3.87, -4.23, 26.68]], "largest_force_eV_per_A": 0.04}, "notes_on_the_results": {"warnings": ["Ba₃W₂O₉'s bare levels, and so the dipole, are those of its partly filled plane, and may be far from a real surface's. So may the line-up, where the crystals hardly bond."]}, "run_times": ["structure search with the learned potential PET-MAD and D3 (350 atoms): 896 s on 16 vCPUs (AMD EPYC).", "r²SCAN+rVV10 potentials and edges of a bulk crystal in our DFT code, 2 runs (2 to 28 atoms): 4 to 11 s each on 16 vCPUs (AMD EPYC, Intel Xeon).", "HSE06 band edges of a bulk crystal in our DFT code (2 atoms): 10 s on 16 vCPUs (Intel Xeon).", "HSE06 band edges of a bulk crystal in our DFT code (28 atoms): 9 s on 60 vCPUs (AMD EPYC).", "r²SCAN+rVV10 relaxation of a slab in our DFT code (350 atoms): 4,099 s on 60 vCPUs (Intel Xeon).", "r²SCAN+rVV10 single point of a slab in our DFT code (350 atoms): 637 s on 60 vCPUs (Intel Xeon).", "r²SCAN+rVV10 relaxation of a slab in our DFT code, 2 runs (126 to 224 atoms): 247 to 491 s each on 16 vCPUs (Intel Xeon).", "r²SCAN+rVV10 single point of a slab in our DFT code, 2 runs (126 to 224 atoms): 147 to 193 s each on 16 vCPUs (AMD EPYC, Intel Xeon)."]}